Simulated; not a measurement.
{"formula": "Ba2H2Po", "space_group": "I4/mmm", "property": "band gap", "method": {"name": "HSE06, without phonons or spin–orbit coupling, but for the values that name the coupling", "program": "dft", "known_error": "We have no test against measurement on compounds of Po or At, and in our tests on 56 of Tl, Pb or Bi, HSE06 without spin–orbit coupling missed the measured gap by 0.5 eV on average, and was usually too wide."}, "notes": ["HSE06's band edges were sought on its k-mesh, at points where the ground state's bands lie at or near their edges, and where its own levels pointed to a narrower gap. So a place that symmetry doesn't fix is usually taken from those bands, and is only rough.", "The change that spin–orbit coupling makes to the gap is from HSE06 made self-consistent with it.", "In our tests on 16 gaps under 4 eV, HSE06 with the coupling was 0.2 eV narrower than measured on average, and it can be 1 eV narrower in an ionic crystal.", "Coordinates of k are in the reciprocal axes of the conventional cell.", "The remaining notes are on the crystal's structure and ground state.", "Nearly all the compounds of Po from which the hull is built are copies of like elements' compounds, so a missing competing phase is likelier than usual."], "values": {"band_gap_eV": 2.09, "gap_type": "indirect", "valence_top_at": "near k = (0.33, 0, 1)", "conduction_bottom_at": "zone-boundary point k = (0, 0, 1)", "least_direct_gap_eV": 2.15, "least_direct_gap_at": "zone-boundary point k = (0, 0, 1)", "band_gap_with_spin_orbit_eV": 1.45, "gap_type_with_spin_orbit": "indirect, but nearly direct", "least_direct_gap_with_spin_orbit_eV": 1.46}, "structure": {"cell": {"a": 4.463, "c": 13.735}, "sites": [["Ba", "4e", 0, 0, 0.3552], ["H", "4d", 0, 0.5, 0.25], ["Po", "2a", 0, 0, 0]], "relaxed_in": "r²SCAN+rVV10", "starting_structure": "a guess, made by putting other elements into another crystal's structure, with its cell estimated from like compounds, by learned potentials and a fit to DFT's volumes"}, "ground_state": {"method": "r²SCAN+rVV10", "program": "dft", "energy_above_hull_meV_per_atom": 0, "band_gap_eV": 1.71, "band_gap_with_spin_orbit_eV": 1.13, "magnetic_order": "none"}, "run_times": {"this_property": ["HSE06 single point with band energies, 2 runs (5 atoms): 7 s (32 k-points, bands at 1 k-point) and 12 s (75 k-points, bands at 5 k-points) on 16 vCPUs (Intel Xeon).", "HSE06+SOC single point with band energies (5 atoms, 32 k-points, bands at 1 k-point): 49 s on 16 vCPUs (Intel Xeon).", "Together these used 18 vCPU-minutes."]}}